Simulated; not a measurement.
{"material": "Fd-3m SrPd₂(111) on C2/c Nb₂O₅(100)", "family": "metals on semiconductors and insulators", "design": {"substrate": "Nb2O5", "film": "SrPd2", "fit": 1}, "method": "One abrupt interface between two stoichiometric slabs in vacuum, at 0 K, with the film strained to the substrate. Indices are on the axes of each space group's standard setting. Each crystal was relaxed beforehand in r²SCAN+rVV10 in VASP. The learned potential PET-MAD ranked its faces and endings, and with D3 chose the arrangement, and but for magnetic metals and some other magnets set the film's thinning and inner displacements and each slab's far face, which DFT holds as they are. r²SCAN+rVV10 in our DFT code (PAW, 480 eV, dipole correction) relaxed up to 6 Å on each side of the interface, and the same atoms of each slab alone, for up to three pairs of endings. The values are those of the pair with the highest work of separation less the cost of its two cuts, which is the potential's less what the bare slabs gain in DFT. Band edges are those of the unstrained bulk crystals in HSE06, plus any spin–orbit shift from r²SCAN in VASP, lined up by the atoms' potentials in each slab's middle, and followed to the interface along any field there.", "check_against_measurements": {"summary": "The barriers were compared with published measurements on 249 pairs, whatever face was measured and with a pair's two barriers related by its measured gap, and were 0.45 eV off for electrons and 0.53 for holes (root mean square), with the largest misses on wide gaps. Their differences between two substrates under one metal beat predicting none, though for electrons only narrowly without the gaps of over 5 eV, but those between two metals on one substrate didn't: they were 0.44 eV off against 0.38, though 70% of those measured at 0.2 eV or more had the right sign. The works were compared with those of 62 pairs, mostly from liquid drops on ceramics or glass and then raised by 28% (the median by which the solid metals' calculated surface energies exceed their liquids' measured surface tensions), and were 0.76 J/m² too high on average, most of all on nitrides, SiC and diamond, and their differences were worse than predicting none (1.04 against 0.54 J/m²). The dipole is unchecked. Where two metals' barriers were calculated to differ by 0.65 eV or more, the measured difference was typically a third of that, so a ranking of metals is the calculation's, and may not hold in real contacts. The 25 electron barriers that were calculated at 0.6 eV or less, with 1.5 eV or more for holes, were 0.5 eV too low on average. About a fifth of the library was added after this comparison: most of its magnets, ordered alloys and semimetals, every crystal of over 24 atoms, and those with Pr, Nd or a noble gas. Eleven electron barriers with those metals, seven of them Cr's, were then 0.77 eV off, or 0.43 without Cr on BN, which was 2.2 eV too low. Three more were stopped unfinished.", "properties": {"electron barrier": {"bar": "missed, with an error in a change of substrate of 0.63 eV, against a bar of 0.40 and 1.31 for predicting no change", "least_change_taken_as_resolved": "0.65 eV"}, "hole barrier": {"bar": "missed, with an error in a change of substrate of 0.80 eV, against a bar of 0.40 and 1.71 for predicting no change", "least_change_taken_as_resolved": "0.8 eV"}}, "failed": {"a barrier's change between two metals on one substrate": "an error of 0.44 eV, against a bar of 0.40 and 0.38 for predicting no change", "work of separation": "an error in a change of 1.04 J/m², against a bar of 0.45 and 0.54 for predicting no change"}}, "known_limit": "Against measurements of liquid metals on crystals with a gap, this method's works of separation did worse than predicting no change. They are those of ideal, clean faces, and can be many times the measured ones, above all on diamond, SiC and nitrides. Our DFT code often warns that a k-mesh, which is shifted off Γ, lacks the crystal's symmetry. For 107 bulk crystals with that warning, the HSE06 gaps were within 0.1 eV of VASP's. Its effect on the slabs is untested.", "warnings": ["Nothing tests how far the two crystals would react in time, or whether this interface could be grown. Other faces, endings or oxygen contents can give very different values."], "caution": "Some of these results are doubtful; see the notes after them.", "substrate": {"formula": "Nb2O5", "space_group": "C2/c", "lattice_lengths_A": [12.77, 4.868, 5.545], "face": "(100)", "cells_in_the_ending": 1, "outer_planes_before_relaxing": "O₂, Nb₂ at 0.8 Å, O₂ at 1.2 Å, O₂ at 2.5 Å", "on_the_relaxed_bare_face": "each element's outermost atom lies at a depth of 0.0 Å for O and 0.8 Å for Nb", "hse06_gap_eV": 4.11, "r2scan_rvv10_gap_without_spin_orbit_coupling_eV": 3.09, "spin_orbit_coupling_included": true, "bare_ionisation_energy_eV": 8.83, "bare_electron_affinity_eV": 4.72}, "film": {"formula": "SrPd2", "space_group": "Fd-3m", "lattice_lengths_A": [7.834, 7.834, 7.834], "face": "(111)", "cells_in_the_ending": 1, "outer_planes_before_relaxing": "Pd, Sr at 0.6 Å, Pd₃ at 2.3 Å", "on_the_relaxed_bare_face": "each element's outermost atom lies at a depth of 0.0 Å for Pd and 0.2 Å for Sr", "note": "The lattice lengths are the unstrained crystal's, and the bare levels the strained film's.", "bare_work_function_eV": 2.86}, "fit": "2 cells of SrPd₂(111) on 2 of Nb₂O₅(100), with [10-1] along [001], in 54.0 Å² and 120 atoms; the film is strained by +1.5% and +0.1% in the plane and −0.5% along its normal", "values": {"electron_barrier_eV": 0.24, "hole_barrier_eV": 3.87, "work_of_separation_J_per_m2": 1.4, "shortest_distance_across_A": 2.2, "interface_dipole_eV": -2.1}, "standard_errors": {"work_of_separation_J_per_m2": 0.02, "electron_barrier_eV": 0.2, "hole_barrier_eV": 0.2, "interface_dipole_eV": 0.43, "shortest_distance_across_A": 0.1}, "definitions": {"electron_barrier_eV": "The substrate's conduction edge less the Fermi level.", "hole_barrier_eV": "The Fermi level less the substrate's valence edge.", "work_of_separation_J_per_m2": "The energy to part the interface into two relaxed slabs, with the film still strained.", "shortest_distance_across_A": "The shortest distance between an atom of the substrate and one of the film.", "interface_dipole_eV": "How far joining raises the film's levels against the substrate's, from where a common vacuum level puts them.", "standard_errors": "Rough allowances for tied endings, a field in a slab, charge in r²SCAN's bands or a semimetal's gap on the k-mesh. They aren't statistical, and leave out the method's own error."}, "search": ["the learned potential PET-MAD, with D3's dispersion, relaxed 32 placings of 2 pairs of endings, and has a work of separation of 1.55 J/m² for this one", "Nb₂O₅ ends, before relaxing and in one cell of its face, in O₂, Nb₂ at 0.8 Å, O₂ at 1.2 Å, O₂ at 2.5 Å", "SrPd₂ ends, before relaxing and in one cell of its face, in Pd, Sr at 0.6 Å, Pd₃ at 2.3 Å"], "other_endings": ["in the same DFT with SrPd₂ ending in Sr, Pd₃ at 1.7 Å, which ranks 0.05 J/m² behind: electron barrier 0.20 eV, hole barrier 3.91 eV, dipole −2.87 eV and work of separation 1.36 J/m², with a bare work function of 2.05 eV for SrPd₂ and Sr–O nearest across (its joined cell's furthest atom, of O, moved 1.43 Å; less sure, for charge in r²SCAN's own bands, states deep in a bare slab's gap and a rearranged joined cell)", "another pair of endings ties with the first, in this ranking or in the potential's alone, so its values could have come first"], "bonding": "shortest distance across 2.20 Å (Pd–O, the film's atom first); contacts within 1.17 times their covalent radii and 0.7 Å of both atoms' shortest: Pd–O 3.7 per nm² at 2.20–2.27 Å, Sr–O 9.3 per nm² at 2.47–2.69 Å", "structure": {"cell_A": [[0.0, 5.545, 0.0], [-9.736, 0.0, 0.0], [0.0, 0.0, 46.08]], "symbols": "O O Nb Nb O O O O O O Nb Nb O O O O Nb Nb O O O O O O Nb Nb O O O O Nb Nb O O O O O O Nb Nb O O O O Nb Nb O O O O O O Nb Nb O O O O Nb Nb O O O O O O Nb Nb O O O O Nb Nb O O O O O O Nb Nb O O Sr Pd Pd Pd Sr Pd Sr Pd Pd Pd Sr Pd Sr Pd Pd Pd Sr Pd Sr Pd Pd Pd Sr Pd Sr Pd Pd Pd Sr Pd Sr Pd Pd Pd Sr Pd", "substrate_atoms": 84, "positions_from_the_learned_potential_A": [[-4.73, 5.12, 7.12], [-0.14, 2.35, 7.12], [-3.79, 3.54, 7.92], [-1.09, 0.77, 7.92], [-2.54, 2.12, 7.9], [-2.33, 4.9, 7.9], [-0.51, 0.87, 9.71], [-4.36, 3.64, 9.71], [-2.15, 2.78, 11.05], [-2.72, 0.01, 11.05], [-1.18, 1.32, 11.45], [-3.68, 4.09, 11.45], [-0.35, 4.97, 12.26], [-4.52, 2.2, 12.26], [-2.08, 1.14, 13.35], [-2.79, 3.91, 13.35], [-1.26, 4.81, 14.16], [-3.61, 2.03, 14.16], [-0.28, 3.34, 14.54], [-4.59, 0.57, 14.54], [-2.92, 2.5, 15.88], [-1.95, 5.27, 15.88], [-4.59, 4.43, 17.22], [-0.28, 1.66, 17.22], [-3.61, 2.97, 17.61], [-1.26, 0.19, 17.61], [-2.79, 1.09, 18.42], [-2.08, 3.86, 18.42], [-4.52, 2.8, 19.54], [-0.35, 0.03, 19.55], [-3.67, 0.9, 20.28], [-1.21, 3.66, 20.25], [-2.72, 4.99, 20.74], [-2.15, 2.22, 20.76], [-0.42, 4.07, 22.02], [-4.37, 1.43, 22.08], [-2.26, 0.25, 23.44], [-2.51, 3.01, 24.08], [-1.11, 4.33, 23.7], [-3.72, 1.48, 23.8], [-0.05, 2.79, 24.71], [-4.6, 5.47, 24.65], [-9.59, 5.12, 7.12], [-5.01, 2.35, 7.12], [-8.66, 3.54, 7.92], [-5.95, 0.77, 7.92], [-7.41, 2.12, 7.9], [-7.2, 4.9, 7.9], [-5.38, 0.87, 9.71], [-9.22, 3.64, 9.71], [-7.02, 2.78, 11.05], [-7.58, 0.01, 11.05], [-6.05, 1.32, 11.45], [-8.55, 4.09, 11.45], [-5.22, 4.97, 12.26], [-9.38, 2.2, 12.26], [-6.95, 1.14, 13.35], [-7.65, 3.91, 13.35], [-6.13, 4.81, 14.16], [-8.48, 2.03, 14.16], [-5.14, 3.34, 14.54], [-9.46, 0.57, 14.54], [-7.79, 2.5, 15.88], [-6.82, 5.27, 15.88], [-9.46, 4.43, 17.22], [-5.14, 1.66, 17.22], [-8.48, 2.97, 17.61], [-6.13, 0.19, 17.61], [-7.65, 1.09, 18.42], [-6.95, 3.86, 18.42], [-9.39, 2.78, 19.54], [-5.22, 0.03, 19.54], [-8.53, 0.9, 20.29], [-6.07, 3.68, 20.27], [-7.58, 4.99, 20.74], [-7.03, 2.23, 20.74], [-5.38, 4.19, 22.09], [-9.19, 1.29, 22.14], [-7.15, 0.21, 24.18], [-7.43, 2.98, 23.63], [-5.99, 4.16, 23.82], [-8.67, 1.43, 23.9], [-5.06, 2.68, 24.69], [-9.72, 5.51, 24.68], [-0.02, 0.27, 38.96], [-2.47, 4.44, 37.37], [-2.47, 1.64, 37.36], [-0.02, 3.04, 37.36], [-0.04, 0.27, 35.63], [-1.65, 3.04, 35.14], [-3.27, 0.27, 34.58], [-0.83, 1.66, 32.9], [-0.83, 4.43, 32.9], [-3.27, 3.04, 32.9], [-3.28, 0.25, 31.2], [-0.01, 0.29, 30.69], [-1.61, 3.03, 30.07], [-8.95, 4.44, 28.53], [-8.92, 1.66, 28.47], [-1.6, 0.2, 28.47], [-1.65, 2.73, 26.6], [-3.12, 0.09, 26.33], [-4.89, 3.04, 38.96], [-7.34, 1.67, 37.37], [-7.34, 4.42, 37.36], [-4.88, 0.27, 37.36], [-4.91, 3.04, 35.63], [-6.52, 0.27, 35.14], [-8.14, 3.04, 34.58], [-5.7, 4.43, 32.9], [-5.7, 1.66, 32.9], [-8.13, 0.27, 32.9], [-8.11, 3.05, 31.19], [-4.89, 3.03, 30.69], [-6.51, 0.29, 29.92], [-4.0, 1.63, 28.52], [-4.04, 4.39, 28.52], [-6.5, 3.14, 28.46], [-6.1, 1.01, 26.35], [-8.16, 3.14, 26.33]], "relaxed_positions_A": [[-4.73, 5.12, 7.12], [-0.14, 2.35, 7.12], [-3.79, 3.54, 7.92], [-1.09, 0.77, 7.92], [-2.54, 2.12, 7.9], [-2.33, 4.9, 7.9], [-0.51, 0.87, 9.71], [-4.36, 3.64, 9.71], [-2.15, 2.78, 11.05], [-2.72, 0.01, 11.05], [-1.18, 1.32, 11.45], [-3.68, 4.09, 11.45], [-0.35, 4.97, 12.26], [-4.52, 2.2, 12.26], [-2.08, 1.14, 13.35], [-2.79, 3.91, 13.35], [-1.26, 4.81, 14.16], [-3.61, 2.03, 14.16], [-0.28, 3.34, 14.54], [-4.59, 0.57, 14.54], [-2.92, 2.5, 15.88], [-1.95, 5.27, 15.88], [-4.59, 4.43, 17.22], [-0.28, 1.66, 17.22], [-3.61, 2.97, 17.61], [-1.26, 0.19, 17.61], [-2.79, 1.09, 18.42], [-2.08, 3.86, 18.42], [-4.52, 2.82, 19.52], [-0.35, 0.03, 19.52], [-3.68, 0.94, 20.32], [-1.19, 3.71, 20.28], [-2.7, 5.02, 20.73], [-2.17, 2.25, 20.73], [-0.45, 4.05, 22.06], [-4.37, 1.43, 22.08], [-2.33, 0.22, 23.41], [-2.5, 2.98, 24.19], [-1.16, 4.36, 23.74], [-3.76, 1.49, 23.86], [0.0, 2.83, 24.74], [-4.64, 5.5, 24.68], [-9.59, 5.12, 7.12], [-5.01, 2.35, 7.12], [-8.66, 3.54, 7.92], [-5.95, 0.77, 7.92], [-7.41, 2.12, 7.9], [-7.2, 4.9, 7.9], [-5.38, 0.87, 9.71], [-9.22, 3.64, 9.71], [-7.02, 2.78, 11.05], [-7.58, 0.01, 11.05], [-6.05, 1.32, 11.45], [-8.55, 4.09, 11.45], [-5.22, 4.97, 12.26], [-9.38, 2.2, 12.26], [-6.95, 1.14, 13.35], [-7.65, 3.91, 13.35], [-6.13, 4.81, 14.16], [-8.48, 2.03, 14.16], [-5.14, 3.34, 14.54], [-9.46, 0.57, 14.54], [-7.79, 2.5, 15.88], [-6.82, 5.27, 15.88], [-9.46, 4.43, 17.22], [-5.14, 1.66, 17.22], [-8.48, 2.97, 17.61], [-6.13, 0.19, 17.61], [-7.65, 1.09, 18.42], [-6.95, 3.86, 18.42], [-9.38, 2.8, 19.51], [-5.21, 0.05, 19.52], [-8.55, 0.95, 20.32], [-6.05, 3.72, 20.3], [-7.56, 5.03, 20.73], [-7.03, 2.26, 20.72], [-5.37, 4.19, 22.09], [-9.22, 1.28, 22.13], [-7.18, 0.22, 24.21], [-7.45, 2.99, 23.5], [-6.05, 4.15, 23.82], [-8.68, 1.45, 23.91], [-5.12, 2.7, 24.69], [-9.78, 5.55, 24.69], [-0.01, 0.27, 39.02], [-2.46, 4.44, 37.43], [-2.46, 1.64, 37.42], [-0.01, 3.04, 37.42], [-0.03, 0.27, 35.69], [-1.64, 3.04, 35.2], [-3.26, 0.27, 34.64], [-0.82, 1.65, 32.96], [-0.82, 4.43, 32.96], [-3.26, 3.04, 32.96], [-3.24, 0.26, 31.23], [0.01, 0.29, 30.74], [-1.58, 3.03, 30.09], [-8.9, 4.46, 28.55], [-8.88, 1.67, 28.51], [-1.56, 0.2, 28.47], [-1.59, 2.68, 26.62], [-3.22, 0.07, 26.36], [-4.88, 3.04, 39.02], [-7.33, 1.66, 37.43], [-7.33, 4.41, 37.42], [-4.87, 0.27, 37.42], [-4.9, 3.04, 35.69], [-6.51, 0.27, 35.2], [-8.13, 3.04, 34.64], [-5.69, 4.43, 32.96], [-5.69, 1.65, 32.96], [-8.12, 0.27, 32.96], [-8.09, 3.05, 31.22], [-4.87, 3.02, 30.74], [-6.47, 0.28, 29.99], [-3.99, 1.63, 28.54], [-4.0, 4.38, 28.57], [-6.44, 3.15, 28.46], [-6.18, 0.93, 26.42], [-8.16, 3.16, 26.34]], "largest_force_eV_per_A": 0.031}, "notes_on_the_results": {"warnings": ["Alone, the slab of Nb₂O₅ has states deep in its gap, as a face that isn't fully reconstructed does. Its bare levels, the dipole and the work may therefore be far from a real surface's, and so may the line-up where the crystals hardly bond.", "The Fermi level has reached r²SCAN's own conduction band, whose carriers hold it back, so the barriers are less sure. The edges are read just behind the relaxed atoms."]}, "run_times": ["structure search with the learned potential PET-MAD and D3 (120 atoms): 341 s on 16 vCPUs (AMD EPYC).", "r²SCAN+rVV10 potentials and edges of a bulk crystal in our DFT code (14 atoms): 8 s on 16 vCPUs (Intel Xeon).", "HSE06 band edges of a bulk crystal in our DFT code (14 atoms): 19 s on 16 vCPUs (Intel Xeon).", "r²SCAN+rVV10 relaxation of a slab in our DFT code, 2 runs (84 to 120 atoms): 119 to 340 s each on 16 vCPUs (Intel Xeon).", "r²SCAN+rVV10 single point of a slab in our DFT code, 3 runs (84 to 120 atoms): 106 to 482 s each on 16 vCPUs (Intel Xeon).", "r²SCAN+rVV10 relaxation of a slab in our DFT code, 3 runs (36 to 120 atoms): 156 to 2,967 s each on 16 vCPUs (Intel Xeon).", "r²SCAN+rVV10 single point of a slab in our DFT code, 2 runs (36 atoms): 152 to 191 s each on 16 vCPUs (Intel Xeon)."]}